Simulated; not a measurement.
{"material": "P6₃/mmc Mg(10-11) on Ia-3 La₂O₃(110)", "family": "metals on semiconductors and insulators", "design": {"substrate": "La2O3 Ia-3", "film": "Mg", "fit": 1}, "method": "One abrupt interface between two stoichiometric slabs in vacuum, at 0 K, with the film strained to the substrate. Indices are on the axes of each space group's standard setting. Each crystal was relaxed beforehand in r²SCAN+rVV10 in VASP. The learned potential PET-MAD ranked its faces and endings, and with D3 chose the arrangement, and but for magnetic metals and some other magnets set the film's thinning and inner displacements and each slab's far face, which DFT holds as they are. r²SCAN+rVV10 in our DFT code (PAW, 480 eV, dipole correction) relaxed up to 6 Å on each side of the interface, and the same atoms of each slab alone, for up to three pairs of endings. The values are those of the pair with the highest work of separation less the cost of its two cuts, which is the potential's less what the bare slabs gain in DFT. Band edges are those of the unstrained bulk crystals in HSE06, plus any spin–orbit shift from r²SCAN in VASP, lined up by the atoms' potentials in each slab's middle, and followed to the interface along any field there.", "check_against_measurements": {"summary": "The barriers were compared with published measurements on 249 pairs, whatever face was measured and with a pair's two barriers related by its measured gap, and were 0.45 eV off for electrons and 0.53 for holes (root mean square), with the largest misses on wide gaps. Their differences between two substrates under one metal beat predicting none, though for electrons only narrowly without the gaps of over 5 eV, but those between two metals on one substrate didn't: they were 0.44 eV off against 0.38, though 70% of those measured at 0.2 eV or more had the right sign. The works were compared with those of 62 pairs, mostly from liquid drops on ceramics or glass and then raised by 28% (the median by which the solid metals' calculated surface energies exceed their liquids' measured surface tensions), and were 0.76 J/m² too high on average, most of all on nitrides, SiC and diamond, and their differences were worse than predicting none (1.04 against 0.54 J/m²). The dipole is unchecked. Where two metals' barriers were calculated to differ by 0.65 eV or more, the measured difference was typically a third of that, so a ranking of metals is the calculation's, and may not hold in real contacts. The 25 electron barriers that were calculated at 0.6 eV or less, with 1.5 eV or more for holes, were 0.5 eV too low on average. About a fifth of the library was added after this comparison: most of its magnets, ordered alloys and semimetals, every crystal of over 24 atoms, and those with Pr, Nd or a noble gas. Eleven electron barriers with those metals, seven of them Cr's, were then 0.77 eV off, or 0.43 without Cr on BN, which was 2.2 eV too low. Three more were stopped unfinished.", "properties": {"electron barrier": {"bar": "missed, with an error in a change of substrate of 0.63 eV, against a bar of 0.40 and 1.31 for predicting no change", "least_change_taken_as_resolved": "0.65 eV"}, "hole barrier": {"bar": "missed, with an error in a change of substrate of 0.80 eV, against a bar of 0.40 and 1.71 for predicting no change", "least_change_taken_as_resolved": "0.8 eV"}}, "failed": {"a barrier's change between two metals on one substrate": "an error of 0.44 eV, against a bar of 0.40 and 0.38 for predicting no change", "work of separation": "an error in a change of 1.04 J/m², against a bar of 0.45 and 0.54 for predicting no change"}}, "known_limit": "Against measurements of liquid metals on crystals with a gap, this method's works of separation did worse than predicting no change. They are those of ideal, clean faces, and can be many times the measured ones, above all on diamond, SiC and nitrides.", "warnings": ["Only those faces of La₂O₃ that have small cells were tried, so it may have one of lower energy.", "Nothing tests how far the two crystals would react in time, or whether this interface could be grown. Other faces, endings or oxygen contents can give very different values."], "caution": "Some of these results are doubtful; see the notes after them.", "substrate": {"formula": "La2O3", "space_group": "Ia-3", "lattice_lengths_A": [11.335, 11.335, 11.335], "face": "(110)", "cells_in_the_ending": 1, "outer_planes_before_relaxing": "LaO₃, La₃O₃ at 0.4 Å, La₃O₄ at 2.2 Å, LaO₂ at 2.5 Å", "on_the_relaxed_bare_face": "each element's outermost atom lies at a depth of 0.0 Å for O and 0.1 Å for La", "hse06_gap_eV": 4.91, "r2scan_rvv10_gap_without_spin_orbit_coupling_eV": 3.78, "spin_orbit_coupling_included": true, "bare_ionisation_energy_eV": 5.17, "bare_electron_affinity_eV": 0.26}, "film": {"formula": "Mg", "space_group": "P6_3/mmc", "lattice_lengths_A": [3.142, 3.142, 5.236], "face": "(10-11)", "cells_in_the_ending": 1, "outer_planes_before_relaxing": "Mg, Mg at 0.4 Å, Mg at 2.4 Å, Mg at 2.8 Å", "note": "The lattice lengths are the unstrained crystal's, and the bare levels the strained film's.", "bare_work_function_eV": 3.88}, "fit": "5 cells of Mg(10-11) on 1 of La₂O₃(110), with [4-51-3] along [1-1-1], in 90.8 Å² and 150 atoms; the film is strained by +2.0% and −4.0% in the plane and +0.5% along its normal", "values": {"electron_barrier_eV": 1.21, "hole_barrier_eV": 3.7, "work_of_separation_J_per_m2": 0.98, "shortest_distance_across_A": 1.95, "interface_dipole_eV": 2.4}, "standard_errors": {"work_of_separation_J_per_m2": 0.03, "electron_barrier_eV": 0.12, "hole_barrier_eV": 0.12, "interface_dipole_eV": 0.18, "shortest_distance_across_A": 0.03}, "definitions": {"electron_barrier_eV": "The substrate's conduction edge less the Fermi level.", "hole_barrier_eV": "The Fermi level less the substrate's valence edge.", "work_of_separation_J_per_m2": "The energy to part the interface into two relaxed slabs, with the film still strained.", "shortest_distance_across_A": "The shortest distance between an atom of the substrate and one of the film.", "interface_dipole_eV": "How far joining raises the film's levels against the substrate's, from where a common vacuum level puts them.", "standard_errors": "Rough allowances for tied endings, a field in a slab, charge in r²SCAN's bands or a semimetal's gap on the k-mesh. They aren't statistical, and leave out the method's own error."}, "search": ["the learned potential PET-MAD, with D3's dispersion, relaxed 32 placings of 2 pairs of endings, and has a work of separation of 1.00 J/m² for this one", "La₂O₃ ends, before relaxing and in one cell of its face, in LaO₃, La₃O₃ at 0.4 Å, La₃O₄ at 2.2 Å, LaO₂ at 2.5 Å", "Mg ends, before relaxing and in one cell of its face, in Mg, Mg at 0.4 Å, Mg at 2.4 Å, Mg at 2.8 Å"], "other_endings": ["in the same DFT with La₂O₃ ending in La₃O₄, LaO₂ at 0.4 Å, LaO₃ at 2.0 Å, La₃O₃ at 2.4 Å, which ranks 0.05 J/m² behind: electron barrier 0.98 eV, hole barrier 3.93 eV, dipole +2.76 eV and work of separation 0.92 J/m², with a bare ionisation energy of 5.04 eV for La₂O₃ and Mg–O nearest across (its joined cell's furthest atom, of Mg, moved 1.70 Å; less sure, for a rearranged joined cell)", "another pair of endings ties with the first, in this ranking or in the potential's alone, so its values could have come first"], "bonding": "shortest distance across 1.95 Å (Mg–O, the film's atom first); contacts within 1.17 times their covalent radii and 0.7 Å of both atoms' shortest: Mg–O 4.4 per nm² at 1.95–2.05 Å, Mg–La 8.8 per nm² at 3.47–4.02 Å", "structure": {"cell_A": [[9.816, 0.0, 0.0], [-3.272, 9.255, 0.0], [0.0, 0.0, 44.8]], "symbols": "La O O O La La O O O La O La O O La La O O La O La O O O La La O O O La O La O O La La O O La O La O O O La La O O O La O La O O La La O O La O La O O O La La O O O La O La O O La La O O La O La O O O La La O O O La O La O O La La O O La O Mg Mg Mg Mg Mg Mg Mg Mg Mg Mg Mg Mg Mg Mg Mg Mg Mg Mg Mg Mg Mg Mg Mg Mg Mg Mg Mg Mg Mg Mg Mg Mg Mg Mg Mg Mg Mg Mg Mg Mg Mg Mg Mg Mg Mg Mg Mg Mg Mg Mg", "substrate_atoms": 100, "positions_from_the_learned_potential_A": [[1.87, 5.61, 6.94], [5.87, 8.56, 7.04], [5.57, 0.93, 7.0], [4.21, 5.54, 7.13], [4.71, 3.2, 7.18], [-1.84, 7.83, 7.15], [6.94, 3.51, 7.44], [2.18, 3.46, 7.35], [-0.43, 5.98, 7.24], [7.86, 1.27, 7.35], [-0.83, 9.18, 8.66], [4.75, 7.07, 8.74], [2.24, 6.88, 8.82], [-0.58, 2.4, 8.97], [-1.57, 4.6, 8.97], [1.6, 9.25, 9.02], [7.16, 6.83, 9.07], [4.27, 2.35, 9.3], [1.77, 2.19, 9.28], [7.27, 0.12, 9.31], [-1.45, 7.96, 10.86], [7.11, 3.47, 10.89], [4.34, 5.98, 10.88], [-0.54, 5.66, 11.0], [1.82, 6.04, 11.05], [8.34, 1.43, 11.05], [2.22, 3.69, 11.13], [0.87, 8.36, 11.19], [0.89, 0.88, 11.21], [4.74, 3.62, 11.26], [4.17, 9.25, 12.74], [7.99, 4.76, 12.81], [-2.49, 7.17, 12.82], [4.06, 2.02, 12.95], [4.91, 6.94, 13.04], [1.64, 2.31, 13.04], [-0.78, 2.61, 13.12], [2.49, 6.72, 13.25], [1.82, 9.12, 13.26], [5.65, 4.64, 13.34], [8.37, 1.02, 14.81], [2.38, 3.73, 14.88], [-0.9, 5.52, 14.9], [1.04, 0.95, 14.97], [-1.82, 7.83, 15.04], [4.72, 3.21, 15.04], [0.55, 8.24, 15.11], [5.5, 7.94, 15.18], [5.99, 1.17, 15.2], [1.45, 5.92, 15.27], [5.76, 4.56, 16.74], [1.45, 2.45, 16.81], [8.77, 2.27, 16.83], [2.72, 7.07, 16.95], [4.91, 0.0, 17.04], [-1.64, 4.63, 17.04], [3.82, 2.18, 17.13], [-2.23, 6.98, 17.25], [5.09, 6.81, 17.27], [0.78, 4.7, 17.34], [5.09, 3.34, 18.82], [0.55, 8.09, 18.89], [1.04, 1.32, 18.9], [5.99, 1.01, 18.98], [8.37, 1.42, 19.05], [1.82, 6.05, 19.05], [5.5, 8.3, 19.11], [7.44, 3.73, 19.19], [4.17, 5.53, 19.2], [-1.82, 8.23, 19.27], [0.87, 4.62, 20.75], [4.75, 0.13, 20.83], [4.07, 2.54, 20.84], [7.33, 6.66, 20.97], [1.65, 2.32, 21.01], [4.89, 6.94, 21.03], [2.5, 7.23, 21.1], [9.02, 2.09, 21.26], [-1.45, 4.5, 21.25], [2.38, 0.02, 21.36], [1.82, 5.67, 22.8], [5.6, 8.34, 22.94], [5.63, 0.93, 22.96], [4.34, 5.59, 22.97], [4.76, 3.24, 23.05], [-1.85, 7.86, 23.02], [7.12, 3.69, 23.18], [2.31, 3.3, 23.17], [-0.58, 5.8, 23.23], [8.03, 1.32, 23.32], [-0.99, 9.25, 24.82], [4.66, 7.1, 24.8], [2.35, 7.2, 24.41], [-0.38, 2.68, 24.65], [-1.58, 4.67, 24.96], [1.61, 9.23, 25.02], [7.08, 6.83, 25.08], [4.3, 2.34, 25.25], [1.82, 2.25, 25.14], [7.31, 0.12, 25.35], [0.03, 3.74, 37.86], [1.8, 6.24, 37.46], [2.06, 3.82, 35.45], [-0.77, 2.61, 34.99], [1.45, 5.75, 33.0], [1.25, 2.69, 32.58], [3.46, 5.8, 30.61], [0.6, 4.54, 30.16], [0.69, 1.88, 28.35], [2.5, 4.7, 27.73], [2.65, 1.89, 37.86], [4.42, 4.39, 37.46], [4.67, 1.97, 35.45], [1.85, 0.76, 34.99], [4.07, 3.9, 33.0], [3.87, 0.84, 32.58], [6.03, 3.97, 30.68], [3.27, 2.75, 30.02], [3.38, 0.2, 28.32], [4.95, 2.92, 27.0], [5.27, 0.03, 37.86], [7.04, 2.54, 37.46], [7.29, 0.12, 35.45], [1.2, 8.16, 34.99], [6.69, 2.05, 33.0], [3.21, 8.24, 32.58], [8.66, 2.07, 30.72], [5.94, 1.02, 29.85], [2.84, 7.67, 28.26], [7.86, 0.85, 27.06], [7.23, 5.59, 37.86], [-0.82, 8.09, 37.46], [-0.56, 5.67, 35.45], [6.43, 4.46, 34.99], [-1.16, 7.6, 33.0], [-1.37, 4.54, 32.58], [0.86, 7.63, 30.65], [-2.0, 6.46, 30.06], [7.88, 3.75, 28.33], [0.08, 6.43, 27.82], [4.61, 7.44, 37.86], [-0.16, 0.69, 37.46], [6.64, 7.52, 35.45], [3.81, 6.31, 34.99], [9.31, 0.2, 33.0], [5.83, 6.39, 32.58], [1.51, 0.22, 30.72], [5.32, 8.39, 29.87], [5.44, 5.74, 28.17], [-1.89, 8.16, 26.3]], "relaxed_positions_A": [[1.87, 5.61, 6.94], [5.87, 8.56, 7.04], [5.57, 0.93, 7.0], [4.21, 5.54, 7.13], [4.71, 3.2, 7.18], [-1.84, 7.83, 7.15], [6.94, 3.51, 7.44], [2.18, 3.46, 7.35], [-0.43, 5.98, 7.24], [7.86, 1.27, 7.35], [-0.83, 9.18, 8.66], [4.75, 7.07, 8.74], [2.24, 6.88, 8.82], [-0.58, 2.4, 8.97], [-1.57, 4.6, 8.97], [1.6, 9.25, 9.02], [7.16, 6.83, 9.07], [4.27, 2.35, 9.3], [1.77, 2.19, 9.28], [7.27, 0.12, 9.31], [-1.45, 7.96, 10.86], [7.11, 3.47, 10.89], [4.34, 5.98, 10.88], [-0.54, 5.66, 11.0], [1.82, 6.04, 11.05], [8.34, 1.43, 11.05], [2.22, 3.69, 11.13], [0.87, 8.36, 11.19], [0.89, 0.88, 11.21], [4.74, 3.62, 11.26], [4.17, 9.25, 12.74], [7.99, 4.76, 12.81], [-2.49, 7.17, 12.82], [4.06, 2.02, 12.95], [4.91, 6.94, 13.04], [1.64, 2.31, 13.04], [-0.78, 2.61, 13.12], [2.49, 6.72, 13.25], [1.82, 9.12, 13.26], [5.65, 4.64, 13.34], [8.37, 1.02, 14.81], [2.38, 3.73, 14.88], [-0.9, 5.52, 14.9], [1.04, 0.95, 14.97], [-1.82, 7.83, 15.04], [4.72, 3.21, 15.04], [0.55, 8.24, 15.11], [5.5, 7.94, 15.18], [5.99, 1.17, 15.2], [1.45, 5.92, 15.27], [5.76, 4.56, 16.74], [1.45, 2.45, 16.81], [8.77, 2.27, 16.83], [2.72, 7.07, 16.95], [4.91, 0.0, 17.04], [-1.64, 4.63, 17.04], [3.82, 2.18, 17.13], [-2.23, 6.98, 17.25], [5.09, 6.81, 17.27], [0.78, 4.7, 17.34], [5.09, 3.34, 18.82], [0.55, 8.09, 18.89], [1.04, 1.32, 18.9], [5.99, 1.01, 18.98], [8.37, 1.42, 19.05], [1.82, 6.05, 19.05], [5.5, 8.3, 19.11], [7.44, 3.73, 19.19], [4.17, 5.53, 19.2], [-1.82, 8.23, 19.27], [0.87, 4.61, 20.75], [4.73, 0.14, 20.84], [4.06, 2.54, 20.85], [7.32, 6.65, 20.97], [1.64, 2.31, 21.05], [4.89, 6.94, 21.05], [2.49, 7.23, 21.1], [9.01, 2.08, 21.26], [-1.45, 4.49, 21.27], [2.38, 0.02, 21.37], [1.84, 5.67, 22.82], [5.6, 8.34, 22.95], [5.61, 0.92, 22.96], [4.33, 5.59, 22.98], [4.73, 3.22, 23.1], [-1.86, 7.85, 23.04], [7.1, 3.68, 23.19], [2.31, 3.29, 23.2], [-0.57, 5.82, 23.22], [8.01, 1.32, 23.35], [-1.01, 9.25, 24.84], [4.67, 7.11, 24.81], [2.34, 7.19, 24.43], [-0.39, 2.68, 24.63], [-1.59, 4.68, 24.96], [1.6, 9.22, 25.05], [7.08, 6.83, 25.11], [4.3, 2.32, 25.3], [1.81, 2.25, 25.2], [7.31, 0.12, 25.38], [0.07, 3.74, 38.0], [1.84, 6.24, 37.6], [2.1, 3.83, 35.59], [-0.73, 2.61, 35.13], [1.5, 5.76, 33.14], [1.29, 2.69, 32.72], [3.5, 5.79, 30.72], [0.64, 4.53, 30.25], [0.69, 1.81, 28.45], [2.57, 4.68, 27.85], [2.69, 1.89, 38.0], [4.46, 4.39, 37.6], [4.71, 1.97, 35.59], [1.89, 0.76, 35.13], [4.11, 3.9, 33.14], [3.91, 0.84, 32.72], [6.06, 3.96, 30.77], [3.3, 2.72, 30.08], [3.34, 0.12, 28.41], [4.96, 2.87, 27.1], [5.31, 0.04, 38.0], [7.08, 2.54, 37.6], [7.33, 0.12, 35.59], [1.24, 8.16, 35.13], [6.73, 2.05, 33.14], [3.25, 8.24, 32.72], [8.67, 2.05, 30.83], [5.97, 1.03, 29.8], [2.84, 7.65, 28.35], [7.88, 0.82, 27.11], [7.27, 5.59, 38.0], [-0.77, 8.1, 37.6], [-0.52, 5.68, 35.59], [6.47, 4.46, 35.13], [-1.12, 7.61, 33.14], [-1.33, 4.54, 32.72], [0.88, 7.62, 30.75], [-1.96, 6.46, 30.1], [7.91, 3.7, 28.4], [0.11, 6.37, 27.88], [4.65, 7.44, 38.0], [-0.12, 0.69, 37.6], [6.68, 7.53, 35.59], [3.85, 6.31, 35.13], [9.35, 0.2, 33.14], [5.87, 6.39, 32.72], [1.53, 0.21, 30.85], [5.36, 8.39, 29.86], [5.48, 5.72, 28.23], [-1.89, 8.15, 26.33]], "largest_force_eV_per_A": 0.028}, "notes_on_the_results": {"warnings": ["The joined cell has rearranged, moving an atom of Mg in Mg by 1.7 Å, and another search could end elsewhere."]}, "run_times": ["structure search with the learned potential PET-MAD and D3 (150 atoms): 222 s on 16 vCPUs (AMD EPYC).", "r²SCAN+rVV10 potentials and edges of a bulk crystal in our DFT code (40 atoms): 14 s on 16 vCPUs (AMD EPYC).", "HSE06 band edges of a bulk crystal in our DFT code (40 atoms): 18 s on 60 vCPUs (AMD EPYC).", "r²SCAN+rVV10 relaxation of a slab in our DFT code, 5 runs (50 to 150 atoms): 34 to 547 s each on 16 vCPUs (AMD EPYC).", "r²SCAN+rVV10 single point of a slab in our DFT code, 5 runs (50 to 150 atoms): 44 to 468 s each on 16 vCPUs (AMD EPYC)."]}